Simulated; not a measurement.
{"formula": "CdInSbSe", "space_group": "R3m", "property": "Bader charges", "method": {"name": "r²SCAN+rVV10, with Bader's analysis of the density", "program": "our DFT code", "known_error": "In our tests on over 100 crystals, our DFT code's and VASP's mean charges of an element differed by 0.01 e in the median, and by about 0.3 e at most, in perchlorates, where our DFT code's match a calculation with all the electrons."}, "notes": ["A Bader charge is not an oxidation state: in a salt it's usually smaller, and in an alloy it also counts how the atoms share the space.", "Our own script averages the atoms' charges, and gives any maximum of the density on a bond between two like atoms of a non-metal or metalloid to those atoms.", "The values leave out spin–orbit coupling.", "The remaining notes are on the crystal's structure and ground state.", "With spin–orbit coupling a gap in r²SCAN+rVV10 is usually too narrow, so it needn't be nearer the real one than the gap without."], "caution": "The crystal's structure or ground state is in some doubt; see the notes after the results.", "structure": {"cell": {"a": 4.493, "c": 21.742}, "sites": [["Cd", "3a", 0, 0, 0], ["In", "3a", 0, 0, 0.506], ["Sb", "3a", 0, 0, 0.1282], ["Se", "3a", 0, 0, 0.6278]], "relaxed_in": "r²SCAN+rVV10", "starting_structure": "a guess, made by putting other elements into a structure that a learned potential had relaxed, and scaling its cell"}, "values": {"mean_charges_e": {"Cd": 0.7, "In": 0.66, "Sb": -0.52, "Se": -0.83}, "mean_basin_volumes_Å3": {"Cd": 24.5, "In": 25.3, "Sb": 40.6, "Se": 36.3}}, "ground_state": {"method": "r²SCAN+rVV10", "program": "our DFT code", "energy_above_hull_meV_per_atom": 35, "magnetic_order": "none"}, "notes_on_the_results": {"notes": ["The remaining notes are on the crystal's structure and ground state.", "In r²SCAN+rVV10, a gap as narrow as this crystal's is often half the real one, or less."]}, "run_times": {"this_property": ["Our DFT code, r²SCAN+rVV10 single point with Bader charges (4 atoms, 338 k-points): 15 s on 4 vCPUs (AMD EPYC)."]}}